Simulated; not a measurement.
{"material": "I-42d SiO₂(101) on R-3m RbHoSe₂(0001)", "family": "junctions of semiconductors and insulators", "design": {"substrate": "RbHoSe2", "film": "SiO2 I-42d", "fit": 1}, "method": "One abrupt interface between two stoichiometric slabs in vacuum, at 0 K, with the film strained to the substrate. Indices are on the axes of each space group's standard setting. Each crystal was relaxed beforehand in r²SCAN+rVV10 in VASP. The learned potential PET-MAD ranked its faces and endings, and with D3 chose the arrangement, and but for magnetic metals and some other magnets set the film's thinning and inner displacements and each slab's far face, which DFT holds as they are. r²SCAN+rVV10 in our DFT code (PAW, 480 eV, dipole correction) relaxed up to 6 Å on each side of the interface, and the same atoms of each slab alone, for up to three pairs of endings. The values are those of the pair with the highest work of separation less the cost of its two cuts, which is the potential's less what the bare slabs gain in DFT. That pair's bare film is then compared, by its shape, with a table, made once beforehand, of the substrates that this library's calculations relaxed for the same cut of its face. Here the most like of them lies clearly above the lowest in a cell that tiles this one, of those with no more paired anions. So the film is also started from that lowest slab, strained to fit, and relaxed and run in the same way as the search's. It ends 1.55 J/m² lower, so the work of separation, the film's bare levels and the dipole are that film's. The field that carries the film's band edges to the interface in the joined cell is still fitted with the search's own film. Band edges are those of the unstrained bulk crystals in HSE06, plus any spin–orbit shift, lined up by the atoms' potentials in each slab's middle, and followed to the interface along any field there. The spin–orbit shifts of RbHoSe₂ are from r²SCAN in VASP.", "check_against_measurements": {"summary": "The valence offsets were compared with published measurements on 103 pairs, whatever face was measured, and the conduction offsets on 40, many of them derived from measured gaps. They were 0.91 and 0.93 eV off (root mean square). Half of the valence offsets were within 0.38 eV, but 19 missed by over 1 eV, and the worst by 3.9 eV. Sorted afterwards, those with a face that is said to be made neutral by a partly filled plane, or with a warning of a field, did no better than predicting no change, and those with a gap of over 6 eV were about 1.2 eV off. The work and the dipole are unchecked. About a fifth of the library was added after this comparison: most of its magnets, ordered alloys and semimetals, every crystal of over 24 atoms, and those with Pr, Nd or a noble gas.", "properties": {"valence offset": {"bar": "missed, with a mean error in a change of 0.92 eV, against a bar of 0.35 and 1.76 for predicting no change", "least_change_taken_as_resolved": "0.95 eV"}, "conduction offset": {"bar": "missed, with a mean error in a change of 0.70 eV, against a bar of 0.35 and 1.42 for predicting no change", "least_change_taken_as_resolved": "0.95 eV"}}}, "known_limit": "Where our DFT code holds a lanthanide's 4f shell in the core, it uses pslibrary's PAW files with an added f projector. That projector was set by agreement with VASP, so a repeat in VASP isn't wholly independent. Our DFT code often warns that a k-mesh, which is shifted off Γ, lacks the crystal's symmetry. For 107 bulk crystals with that warning, the HSE06 gaps were within 0.1 eV of VASP's. Its effect on the slabs is untested.", "warnings": ["The 4f electrons of Ho are held in the core, as for a trivalent atom, by pslibrary's PAW files with an added f projector that was set by agreement with VASP.", "Nothing tests how far the two crystals would react in time, or whether this interface could be grown. Other faces, endings or oxygen contents can give very different values."], "caution": "Some of these results are doubtful; see the notes after them.", "substrate": {"formula": "RbHoSe2", "space_group": "R-3m", "lattice_lengths_A": [4.176, 4.176, 23.696], "face": "(0001)", "cells_in_the_ending": 2, "outer_planes_before_relaxing": "Rb, Se₂ at 2.4 Å", "on_the_relaxed_bare_face": "each element's outermost atom lies at a depth of 0.0 Å for Rb, 2.1 Å for Se and 3.7 Å for Ho", "hse06_gap_eV": 2.56, "r2scan_rvv10_gap_without_spin_orbit_coupling_eV": 2.26, "spin_orbit_coupling_included": true, "bare_ionisation_energy_eV": 1.74, "bare_electron_affinity_eV": -0.82}, "film": {"formula": "SiO2", "space_group": "I-42d", "lattice_lengths_A": [4.886, 4.886, 7.298], "face": "(101)", "cells_in_the_ending": 2, "outer_planes_before_relaxing": "O, Si₂O₂ at 1.6 Å, O₂ at 2.0 Å, Si₂O₂ at 2.5 Å", "on_the_relaxed_bare_face": "each element's outermost atom lies at a depth of 0.0 Å for O and 1.2 Å for Si", "note": "The lattice lengths are the unstrained crystal's, and the bare levels the strained film's.", "hse06_gap_eV": 7.83, "r2scan_rvv10_gap_without_spin_orbit_coupling_eV": 6.53, "spin_orbit_coupling_included": false, "bare_ionisation_energy_eV": 9.99, "bare_electron_affinity_eV": 2.16}, "fit": "6 cells of SiO₂(101) on 8 of RbHoSe₂(0001), with [10-1] along [1-210], in 120.8 Å² and 276 atoms; the film is strained by −1.3% and −4.9% in the plane and +1.0% along its normal", "values": {"valence_offset_eV": null, "conduction_offset_eV": null, "work_of_separation_J_per_m2": null, "shortest_distance_across_A": null, "interface_dipole_eV": null, "alignment": null}, "standard_errors": {}, "definitions": {"valence_offset_eV": "The film's valence edge less the substrate's.", "conduction_offset_eV": "The film's conduction edge less the substrate's.", "work_of_separation_J_per_m2": "The energy to part the interface into two relaxed slabs, with the film still strained.", "shortest_distance_across_A": "The shortest distance between an atom of the substrate and one of the film.", "interface_dipole_eV": "How far joining raises the film's levels against the substrate's, from where a common vacuum level puts them."}, "search": ["RbHoSe₂(0001) is made neutral by a partly filled outer plane, and ends, before relaxing and in 2 cells of its face, in Rb, Se₂ at 2.4 Å", "SiO₂(101) is made neutral by a partly filled outer plane, and ends, before relaxing and in 2 cells of its face, in O, Si₂O₂ at 1.6 Å, O₂ at 2.0 Å, Si₂O₂ at 2.5 Å", "the potential has no spin, and was given Y in place of Ho"], "other_endings": null, "bonding": null, "structure": {"cell_A": [[-8.352, 0.0, 0.0], [0.0, -14.467, 0.0], [0.0, 0.0, 60.48]], "symbols": "Rb Se Se Ho Ho Se Se Rb Rb Se Se Ho Ho Se Se Rb Rb Se Se Ho Ho Se Se Rb Rb Se Se Ho Ho Se Se Rb Rb Se Se Ho Ho Se Se Rb Rb Se Se Ho Ho Se Se Rb Rb Se Se Ho Ho Se Se Rb Rb Se Se Ho Ho Se Se Rb Rb Se Se Ho Ho Se Se Rb Rb Se Se Ho Ho Se Se Rb Rb Se Se Ho Ho Se Se Rb Rb Se Se Ho Ho Se Se Rb O Si Si O O O O O O Si Si O O Si Si O O O O O O Si Si O O Si Si O O O O O O Si Si O O Si Si O O O O O O Si Si O O Si Si O O O O O O Si Si O O Si Si O O O O O O Si Si O O Si Si O O O O O O Si Si O O Si Si O O O O O O Si Si O O Si Si O O O O O O Si Si O O Si Si O O O O O O Si Si O O Si Si O O O O O O Si Si O O Si Si O O O O O O Si Si O O Si Si O O O O O O Si Si O O Si Si O O O O O O Si Si O O Si Si O O O O O O Si Si O", "substrate_atoms": 96, "positions_from_the_learned_potential_A": [[-6.28, -10.86, 7.46], [-0.01, -12.06, 9.58], [-4.17, -12.05, 9.58], [-4.16, -9.64, 11.14], [-6.28, -13.27, 11.15], [-6.26, -10.85, 12.73], [-2.09, -10.85, 12.73], [-4.18, -12.06, 15.12], [-8.35, -12.06, 15.12], [-6.26, -13.26, 17.52], [-4.18, -9.64, 17.52], [-2.09, -10.85, 19.07], [-6.26, -10.85, 19.07], [-4.18, -12.06, 20.63], [-0.0, -12.06, 20.63], [-4.18, -9.64, 23.02], [-6.26, -13.26, 23.02], [-6.25, -10.85, 25.28], [-0.0, -0.01, 25.27], [-0.0, -12.07, 26.88], [-4.18, -12.03, 27.01], [-4.21, -9.63, 28.46], [-0.0, -9.68, 28.41], [-8.28, -12.29, 30.94], [-0.02, -7.25, 7.46], [-2.1, -8.45, 9.58], [-6.25, -8.43, 9.58], [-6.25, -6.02, 11.14], [-0.02, -9.66, 11.15], [-0.0, -7.23, 12.73], [-4.18, -7.23, 12.73], [-6.26, -8.44, 15.12], [-2.09, -8.44, 15.12], [-8.35, -9.64, 17.52], [-6.26, -6.03, 17.52], [-4.18, -7.23, 19.07], [-8.35, -7.23, 19.07], [-6.26, -8.44, 20.63], [-2.09, -8.44, 20.63], [-6.26, -6.03, 23.02], [-8.35, -9.64, 23.02], [-0.02, -7.24, 25.3], [-2.11, -10.83, 25.29], [-2.12, -8.45, 27.0], [-6.25, -8.44, 26.95], [-6.26, -6.0, 28.44], [-2.07, -6.0, 28.51], [-8.06, -7.33, 30.91], [-4.19, -0.01, 7.46], [-6.28, -1.21, 9.58], [-2.08, -1.2, 9.58], [-2.08, -13.26, 11.14], [-4.2, -2.42, 11.15], [-4.18, -0.0, 12.73], [-0.0, -0.0, 12.73], [-2.09, -1.21, 15.12], [-6.26, -1.21, 15.12], [-4.18, -2.41, 17.52], [-2.09, -13.26, 17.52], [-0.0, 0.0, 19.07], [-4.18, 0.0, 19.07], [-2.09, -1.21, 20.63], [-6.26, -1.21, 20.63], [-2.09, -13.26, 23.02], [-4.18, -2.41, 23.02], [-4.17, -14.45, 25.3], [-6.25, -3.62, 25.3], [-6.25, -1.19, 26.92], [-2.11, -1.18, 26.94], [-2.07, -13.26, 28.42], [-6.28, -13.28, 28.41], [-6.53, -2.34, 31.2], [-2.11, -3.63, 7.46], [-4.19, -4.83, 9.58], [-8.34, -4.82, 9.58], [-8.34, -2.41, 11.14], [-2.11, -6.04, 11.15], [-2.09, -3.62, 12.73], [-6.26, -3.62, 12.73], [0.0, -4.82, 15.12], [-4.18, -4.82, 15.12], [-2.09, -6.03, 17.52], [-8.35, -2.41, 17.52], [-6.26, -3.62, 19.07], [-2.09, -3.62, 19.07], [-0.0, -4.82, 20.63], [-4.18, -4.82, 20.63], [0.0, -2.41, 23.02], [-2.09, -6.03, 23.02], [-2.1, -3.61, 25.31], [-4.17, -7.21, 25.31], [-4.17, -4.82, 26.99], [-8.35, -4.84, 26.92], [-8.35, -2.39, 28.38], [-4.19, -2.39, 28.5], [-1.9, -3.33, 30.96], [-7.64, -7.71, 53.02], [-3.42, -4.57, 50.97], [-7.55, -7.09, 51.62], [-2.23, -8.43, 51.3], [-6.46, -5.88, 51.35], [-0.58, -6.35, 50.97], [-4.83, -8.78, 50.82], [-3.16, -6.08, 50.71], [-7.31, -8.22, 50.4], [-1.86, -7.07, 50.43], [-6.32, -9.46, 50.37], [-1.96, -7.53, 48.9], [-6.1, -5.16, 48.86], [-6.03, -4.63, 47.34], [-1.86, -7.04, 47.34], [-4.92, -8.29, 47.25], [-0.74, -5.88, 47.25], [-3.23, -6.39, 46.82], [-7.41, -8.8, 46.82], [-5.72, -5.88, 46.38], [-1.54, -8.29, 46.38], [-4.61, -7.04, 46.29], [-0.43, -9.45, 46.29], [-4.52, -7.56, 44.76], [-0.35, -5.15, 44.76], [-0.27, -4.63, 43.24], [-4.44, -7.04, 43.24], [-7.51, -8.29, 43.15], [-3.33, -5.88, 43.15], [-5.82, -6.39, 42.72], [-1.64, -8.8, 42.72], [-8.31, -5.88, 42.27], [-4.13, -8.29, 42.27], [-7.19, -7.04, 42.18], [-3.02, -9.45, 42.18], [-7.11, -7.56, 40.66], [-2.93, -5.15, 40.66], [-2.85, -4.63, 39.14], [-7.03, -7.04, 39.14], [-1.74, -8.29, 39.05], [-5.91, -5.88, 39.05], [-0.05, -6.39, 38.61], [-4.23, -8.8, 38.61], [-2.57, -5.89, 38.17], [-6.73, -8.29, 38.16], [-1.43, -7.02, 38.1], [-5.61, -9.44, 38.12], [-1.31, -7.5, 36.56], [-5.55, -5.15, 36.56], [-5.57, -4.51, 35.07], [-1.17, -7.05, 35.02], [-4.36, -8.38, 34.82], [-0.11, -5.91, 34.73], [-2.64, -6.35, 34.61], [-6.91, -8.77, 34.49], [-5.26, -5.89, 34.14], [-1.07, -8.35, 34.1], [-4.11, -6.86, 34.55], [-8.26, -9.48, 33.79], [-8.1, -4.83, 32.25], [-7.64, -12.54, 53.02], [-3.42, -9.39, 50.97], [-7.55, -11.91, 51.62], [-2.23, -13.25, 51.3], [-6.46, -10.7, 51.35], [-0.58, -11.18, 50.97], [-4.83, -13.6, 50.82], [-3.16, -10.9, 50.71], [-7.31, -13.04, 50.4], [-1.86, -11.89, 50.43], [-6.32, -14.28, 50.37], [-1.96, -12.35, 48.9], [-6.1, -9.98, 48.86], [-6.03, -9.45, 47.34], [-1.86, -11.86, 47.34], [-4.92, -13.11, 47.25], [-0.74, -10.7, 47.25], [-3.23, -11.21, 46.82], [-7.41, -13.62, 46.82], [-5.72, -10.7, 46.38], [-1.54, -13.11, 46.38], [-4.61, -11.86, 46.29], [-0.43, -14.27, 46.29], [-4.52, -12.38, 44.76], [-0.35, -9.97, 44.76], [-0.27, -9.45, 43.24], [-4.44, -11.86, 43.24], [-7.51, -13.11, 43.15], [-3.33, -10.7, 43.15], [-5.82, -11.21, 42.72], [-1.64, -13.62, 42.72], [-8.31, -10.7, 42.27], [-4.13, -13.11, 42.27], [-7.19, -11.86, 42.18], [-3.02, -14.27, 42.18], [-7.11, -12.38, 40.66], [-2.93, -9.97, 40.66], [-2.85, -9.45, 39.14], [-7.03, -11.86, 39.14], [-1.74, -13.11, 39.05], [-5.91, -10.7, 39.05], [-0.05, -11.21, 38.61], [-4.23, -13.62, 38.61], [-2.55, -10.7, 38.15], [-6.71, -13.1, 38.16], [-1.42, -11.86, 38.1], [-5.6, -14.27, 38.09], [-1.32, -12.38, 36.57], [-5.51, -9.94, 36.56], [-5.6, -9.44, 35.05], [-1.15, -11.93, 35.04], [-4.32, -13.31, 34.78], [-0.12, -10.73, 34.87], [-2.63, -11.22, 34.61], [-6.87, -13.66, 34.51], [-5.2, -10.78, 34.17], [-0.98, -13.16, 34.04], [-4.07, -11.81, 34.54], [-8.22, -14.38, 33.82], [-8.12, -9.85, 32.31], [-7.64, -2.89, 53.02], [-3.42, -14.21, 50.97], [-7.55, -2.27, 51.62], [-2.23, -3.6, 51.3], [-6.46, -1.06, 51.35], [-0.58, -1.53, 50.97], [-4.83, -3.96, 50.82], [-3.16, -1.26, 50.71], [-7.31, -3.4, 50.4], [-1.86, -2.25, 50.43], [-6.32, -4.64, 50.37], [-1.96, -2.7, 48.9], [-6.1, -0.34, 48.86], [-6.03, -14.27, 47.34], [-1.86, -2.22, 47.34], [-4.92, -3.47, 47.25], [-0.74, -1.06, 47.25], [-3.23, -1.56, 46.82], [-7.41, -3.98, 46.82], [-5.72, -1.05, 46.38], [-1.54, -3.47, 46.38], [-4.61, -2.21, 46.29], [-0.43, -4.63, 46.29], [-4.52, -2.73, 44.76], [-0.35, -0.32, 44.76], [-0.27, -14.27, 43.24], [-4.44, -2.22, 43.24], [-7.51, -3.47, 43.15], [-3.33, -1.06, 43.15], [-5.82, -1.56, 42.72], [-1.64, -3.98, 42.72], [-8.31, -1.05, 42.27], [-4.13, -3.47, 42.27], [-7.19, -2.21, 42.18], [-3.02, -4.63, 42.18], [-7.11, -2.73, 40.66], [-2.93, -0.32, 40.66], [-2.85, -14.27, 39.14], [-7.03, -2.22, 39.14], [-1.74, -3.47, 39.05], [-5.91, -1.06, 39.05], [-0.05, -1.56, 38.61], [-4.23, -3.98, 38.61], [-2.55, -1.05, 38.17], [-6.72, -3.47, 38.16], [-1.43, -2.21, 38.09], [-5.61, -4.61, 38.1], [-1.37, -2.75, 36.57], [-5.51, -0.32, 36.56], [-5.56, -14.43, 35.0], [-1.32, -2.22, 35.05], [-4.33, -3.52, 34.92], [-0.19, -1.09, 34.92], [-2.72, -1.55, 34.57], [-6.92, -3.89, 34.52], [-5.22, -1.2, 34.04], [-1.09, -3.51, 34.11], [-3.99, -2.29, 33.84], [-8.24, -4.56, 33.77], [-8.08, -0.35, 32.34]], "relaxed_positions_A": [[-6.28, -10.86, 7.46], [-0.01, -12.06, 9.58], [-4.17, -12.05, 9.58], [-4.16, -9.64, 11.14], [-6.28, -13.27, 11.15], [-6.26, -10.85, 12.73], [-2.09, -10.85, 12.73], [-4.18, -12.06, 15.12], [-8.35, -12.06, 15.12], [-6.26, -13.26, 17.52], [-4.18, -9.64, 17.52], [-2.09, -10.85, 19.07], [-6.26, -10.85, 19.07], [-4.18, -12.06, 20.63], [0.0, -12.06, 20.63], [-4.18, -9.64, 23.02], [-6.26, -13.26, 23.02], [-6.24, -10.84, 25.4], [0.0, -0.02, 25.37], [0.01, -12.07, 26.93], [-4.17, -12.04, 27.03], [-4.17, -9.64, 28.53], [0.01, -9.69, 28.46], [-8.35, -12.3, 30.99], [-0.02, -7.25, 7.46], [-2.1, -8.45, 9.58], [-6.25, -8.43, 9.58], [-6.25, -6.02, 11.14], [-0.02, -9.66, 11.15], [0.0, -7.23, 12.73], [-4.18, -7.23, 12.73], [-6.26, -8.44, 15.12], [-2.09, -8.44, 15.12], [-8.35, -9.64, 17.52], [-6.26, -6.03, 17.52], [-4.18, -7.23, 19.07], [-8.35, -7.23, 19.07], [-6.26, -8.44, 20.63], [-2.09, -8.44, 20.63], [-6.26, -6.03, 23.02], [-8.35, -9.64, 23.02], [0.0, -7.24, 25.43], [-2.1, -10.84, 25.41], [-2.09, -8.44, 27.04], [-6.24, -8.44, 27.03], [-6.25, -6.01, 28.52], [-2.06, -6.01, 28.55], [-8.2, -7.38, 30.92], [-4.19, -0.01, 7.46], [-6.28, -1.21, 9.58], [-2.08, -1.2, 9.58], [-2.08, -13.26, 11.14], [-4.2, -2.42, 11.15], [-4.18, 0.0, 12.73], [0.0, 0.0, 12.73], [-2.09, -1.21, 15.12], [-6.26, -1.21, 15.12], [-4.18, -2.41, 17.52], [-2.09, -13.26, 17.52], [0.0, 0.0, 19.07], [-4.18, 0.0, 19.07], [-2.09, -1.21, 20.63], [-6.26, -1.21, 20.63], [-2.09, -13.26, 23.02], [-4.18, -2.41, 23.02], [-4.17, -14.46, 25.39], [-6.24, -3.63, 25.42], [-6.25, -1.19, 26.96], [-2.1, -1.19, 26.98], [-2.07, -13.26, 28.46], [-6.27, -13.27, 28.47], [-6.5, -2.32, 31.25], [-2.11, -3.63, 7.46], [-4.19, -4.83, 9.58], [-8.34, -4.82, 9.58], [-8.34, -2.41, 11.14], [-2.11, -6.04, 11.15], [-2.09, -3.62, 12.73], [-6.26, -3.62, 12.73], [0.0, -4.82, 15.12], [-4.18, -4.82, 15.12], [-2.09, -6.03, 17.52], [-8.35, -2.41, 17.52], [-6.26, -3.62, 19.07], [-2.09, -3.62, 19.07], [0.0, -4.82, 20.63], [-4.18, -4.82, 20.63], [0.0, -2.41, 23.02], [-2.09, -6.03, 23.02], [-2.09, -3.63, 25.42], [-4.16, -7.23, 25.44], [-4.16, -4.82, 27.05], [-8.33, -4.83, 27.01], [-8.34, -2.38, 28.44], [-4.18, -2.38, 28.51], [-1.91, -3.42, 30.99], [-7.67, -7.69, 53.02], [-3.45, -4.54, 50.97], [-7.58, -7.06, 51.62], [-2.26, -8.4, 51.3], [-6.49, -5.86, 51.35], [-0.61, -6.33, 50.97], [-4.86, -8.76, 50.82], [-3.19, -6.06, 50.71], [-7.34, -8.2, 50.4], [-1.89, -7.05, 50.43], [-6.35, -9.44, 50.37], [-1.99, -7.5, 48.9], [-6.13, -5.14, 48.86], [-6.06, -4.6, 47.34], [-1.89, -7.01, 47.34], [-4.95, -8.27, 47.25], [-0.78, -5.85, 47.25], [-3.26, -6.36, 46.82], [-7.44, -8.77, 46.82], [-5.75, -5.85, 46.38], [-1.58, -8.26, 46.38], [-4.64, -7.01, 46.29], [-0.46, -9.42, 46.29], [-4.55, -7.53, 44.77], [-0.38, -5.12, 44.77], [-0.3, -4.6, 43.24], [-4.47, -7.01, 43.24], [-7.54, -8.27, 43.15], [-3.36, -5.85, 43.15], [-5.85, -6.36, 42.72], [-1.67, -8.77, 42.72], [-8.34, -5.85, 42.27], [-4.16, -8.26, 42.27], [-7.22, -7.01, 42.19], [-3.05, -9.42, 42.19], [-7.14, -7.53, 40.66], [-2.96, -5.12, 40.66], [-2.88, -4.6, 39.14], [-7.06, -7.01, 39.14], [-1.77, -8.27, 39.05], [-5.94, -5.85, 39.05], [-0.08, -6.36, 38.61], [-4.26, -8.77, 38.61], [-2.6, -5.88, 38.18], [-6.76, -8.27, 38.17], [-1.46, -7.01, 38.09], [-5.64, -9.42, 38.1], [-1.35, -7.51, 36.56], [-5.59, -5.14, 36.56], [-5.55, -4.48, 35.07], [-1.18, -7.01, 35.03], [-4.35, -8.39, 34.79], [-0.13, -5.84, 34.86], [-2.65, -6.35, 34.6], [-6.9, -8.76, 34.5], [-5.26, -5.89, 34.16], [-1.03, -8.29, 34.09], [-4.11, -6.86, 34.51], [-8.27, -9.47, 33.83], [-8.15, -4.94, 32.31], [-7.67, -12.51, 53.02], [-3.45, -9.36, 50.97], [-7.58, -11.89, 51.62], [-2.26, -13.22, 51.3], [-6.49, -10.68, 51.35], [-0.61, -11.15, 50.97], [-4.86, -13.58, 50.82], [-3.19, -10.88, 50.71], [-7.34, -13.02, 50.4], [-1.89, -11.87, 50.43], [-6.35, -14.26, 50.37], [-1.99, -12.32, 48.9], [-6.13, -9.96, 48.86], [-6.06, -9.42, 47.34], [-1.89, -11.84, 47.34], [-4.95, -13.09, 47.25], [-0.78, -10.68, 47.25], [-3.26, -11.19, 46.82], [-7.44, -13.6, 46.82], [-5.75, -10.68, 46.38], [-1.58, -13.09, 46.38], [-4.64, -11.84, 46.29], [-0.46, -14.25, 46.29], [-4.55, -12.36, 44.77], [-0.38, -9.94, 44.77], [-0.3, -9.42, 43.24], [-4.47, -11.84, 43.24], [-7.54, -13.09, 43.15], [-3.36, -10.68, 43.15], [-5.85, -11.19, 42.72], [-1.67, -13.6, 42.72], [-8.34, -10.68, 42.27], [-4.16, -13.09, 42.27], [-7.22, -11.84, 42.19], [-3.05, -14.25, 42.19], [-7.14, -12.36, 40.66], [-2.96, -9.94, 40.66], [-2.88, -9.42, 39.14], [-7.06, -11.84, 39.14], [-1.77, -13.09, 39.05], [-5.94, -10.68, 39.05], [-0.08, -11.19, 38.61], [-4.26, -13.6, 38.61], [-2.58, -10.68, 38.17], [-6.74, -13.08, 38.17], [-1.45, -11.84, 38.08], [-5.63, -14.26, 38.07], [-1.36, -12.37, 36.57], [-5.52, -9.91, 36.56], [-5.59, -9.45, 35.03], [-1.16, -11.89, 35.04], [-4.3, -13.33, 34.77], [-0.17, -10.65, 34.98], [-2.64, -11.23, 34.57], [-6.85, -13.66, 34.53], [-5.21, -10.8, 34.18], [-0.94, -13.1, 34.04], [-4.07, -11.84, 34.48], [-8.21, -14.36, 33.84], [-8.14, -9.93, 32.37], [-7.67, -2.87, 53.02], [-3.45, -14.19, 50.97], [-7.58, -2.24, 51.62], [-2.26, -3.58, 51.3], [-6.49, -1.04, 51.35], [-0.61, -1.51, 50.97], [-4.86, -3.94, 50.82], [-3.19, -1.23, 50.71], [-7.34, -3.38, 50.4], [-1.89, -2.23, 50.43], [-6.35, -4.61, 50.37], [-1.99, -2.68, 48.9], [-6.13, -0.31, 48.86], [-6.06, -14.25, 47.34], [-1.89, -2.19, 47.34], [-4.95, -3.44, 47.25], [-0.78, -1.03, 47.25], [-3.26, -1.54, 46.82], [-7.44, -3.95, 46.82], [-5.75, -1.03, 46.38], [-1.58, -3.44, 46.38], [-4.64, -2.19, 46.29], [-0.46, -4.6, 46.29], [-4.55, -2.71, 44.77], [-0.38, -0.3, 44.77], [-0.3, -14.25, 43.24], [-4.47, -2.19, 43.24], [-7.54, -3.44, 43.15], [-3.36, -1.03, 43.15], [-5.85, -1.54, 42.72], [-1.67, -3.95, 42.72], [-8.34, -1.03, 42.27], [-4.16, -3.44, 42.27], [-7.22, -2.19, 42.19], [-3.05, -4.6, 42.19], [-7.14, -2.71, 40.66], [-2.96, -0.3, 40.66], [-2.88, -14.25, 39.14], [-7.06, -2.19, 39.14], [-1.77, -3.44, 39.05], [-5.94, -1.03, 39.05], [-0.08, -1.54, 38.61], [-4.26, -3.95, 38.61], [-2.58, -1.04, 38.19], [-6.76, -3.45, 38.18], [-1.46, -2.19, 38.07], [-5.64, -4.6, 38.08], [-1.38, -2.73, 36.57], [-5.51, -0.31, 36.56], [-5.54, -14.47, 34.97], [-1.36, -2.17, 35.04], [-4.32, -3.5, 34.98], [-0.22, -1.03, 34.98], [-2.76, -1.53, 34.59], [-6.91, -3.88, 34.51], [-5.24, -1.25, 34.05], [-1.07, -3.46, 34.1], [-3.97, -2.34, 33.74], [-8.25, -4.56, 33.81], [-8.09, -0.36, 32.37]], "largest_force_eV_per_A": 0.024}, "notes_on_the_results": {"warnings": ["RbHoSe₂'s bare levels, and so the dipole, are those of its partly filled plane, and may be far from a real surface's. So may the line-up, where the crystals hardly bond.", "The slab of SiO₂ carries a field. The values are less sure for that.", "Alone, the slab of SiO₂ has states deep in its gap, as a face that isn't fully reconstructed does. Its bare levels, the dipole and the work may therefore be far from a real surface's, and so may the line-up where the crystals hardly bond.", "The joined cell has next to no gap in r²SCAN, so the offsets depend on how the states there are filled.", "The joined cell has rearranged, moving an atom of Rb in RbHoSe₂ by 3.3 Å, and another search could end elsewhere.", "Alone, the slab of RbHoSe₂ has rearranged, moving an atom of Rb by 2.4 Å. Its bare levels are that slab's, and the work is measured against it.", "Alone, the slab of SiO₂ has rearranged, moving an atom of Si by 2.1 Å. Its bare levels are that slab's, and the work is measured against it.", "The joined cell is the search's own, and wasn't started again from the lower bare film, so it may not be the lowest. A lower one would have a higher work, and could have another line-up and dipole.", "The comparison with measurements had each search's own bare slabs and joined cell, so it doesn't test a work that is found this way."], "why_null": "Values of other_endings, valence_offset_eV, conduction_offset_eV, work_of_separation_J_per_m2, interface_dipole_eV, alignment, shortest_distance_across_A and bonding that aren't known to be sound are left out."}, "run_times": ["structure search with the learned potential PET-MAD and D3 (276 atoms): 1,570 s on 16 vCPUs (AMD EPYC).", "r²SCAN+rVV10 potentials and edges of a bulk crystal in our DFT code, 2 runs (4 to 6 atoms): 6 s each on 16 vCPUs (AMD EPYC).", "HSE06 band edges of a bulk crystal in our DFT code (4 atoms): 20 s on 16 vCPUs (AMD EPYC).", "HSE06 band edges of a bulk crystal in our DFT code (6 atoms): 8 s on 16 vCPUs (AMD EPYC).", "r²SCAN+rVV10 relaxation of a slab in our DFT code, 5 runs (96 to 276 atoms): 218 to 2,552 s each on 16 vCPUs (Intel Xeon).", "r²SCAN+rVV10 single point of a slab in our DFT code, 2 runs (276 atoms): 259 to 322 s each on 60 vCPUs (Intel Xeon).", "r²SCAN+rVV10 single point of a slab in our DFT code, 3 runs (96 to 180 atoms): 204 to 428 s each on 16 vCPUs (Intel Xeon).", "r²SCAN+rVV10 relaxation of the film that starts from the table's slab in our DFT code (180 atoms): 216 s on 16 vCPUs (Intel Xeon).", "r²SCAN+rVV10 single point of the film that starts from the table's slab in our DFT code (180 atoms): 151 s on 16 vCPUs (Intel Xeon).", "HSE06 band edges of RbHoSe₂, at listed points and over the zone, in our DFT code (4 atoms): 13 s on 16 vCPUs (AMD EPYC).", "HSE06 band edges of SiO₂, at listed points and over the zone, in our DFT code (6 atoms): 9 s on 16 vCPUs (AMD EPYC)."]}